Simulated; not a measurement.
{"material": "Pnma MgB₄(101) on R3m GeTe(11-20)", "family": "junctions of semiconductors and insulators", "design": {"substrate": "GeTe", "film": "MgB4", "fit": 1}, "method": "One abrupt interface between two stoichiometric slabs in vacuum, at 0 K, with the film strained to the substrate. Indices are on the axes of each space group's standard setting. Each crystal was relaxed beforehand in r²SCAN+rVV10 in VASP. The learned potential PET-MAD ranked its faces and endings, and with D3 chose the arrangement, and but for magnetic metals and some other magnets set the film's thinning and inner displacements and each slab's far face, which DFT holds as they are. r²SCAN+rVV10 in our DFT code (PAW, 480 eV, dipole correction) relaxed up to 6 Å on each side of the interface, and the same atoms of each slab alone, for up to three pairs of endings. The values are those of the pair with the highest work of separation less the cost of its two cuts, which is the potential's less what the bare slabs gain in DFT. Band edges are those of the unstrained bulk crystals in HSE06, plus any spin–orbit shift, lined up by the atoms' potentials in each slab's middle, and followed to the interface along any field there. The spin–orbit shifts of GeTe are HSE06's own, on that build. They're how far the whole zone's edges move, against the mean potential, when the coupling is turned on.", "check_against_measurements": {"summary": "The valence offsets were compared with published measurements on 103 pairs, whatever face was measured, and the conduction offsets on 40, many of them derived from measured gaps. They were 0.91 and 0.93 eV off (root mean square). Half of the valence offsets were within 0.38 eV, but 19 missed by over 1 eV, and the worst by 3.9 eV. Sorted afterwards, those with a face that is said to be made neutral by a partly filled plane, or with a warning of a field, did no better than predicting no change, and those with a gap of over 6 eV were about 1.2 eV off. The work and the dipole are unchecked. About a fifth of the library was added after this comparison: most of its magnets, ordered alloys and semimetals, every crystal of over 24 atoms, and those with Pr, Nd or a noble gas.", "properties": {"valence offset": {"bar": "missed, with a mean error in a change of 0.92 eV, against a bar of 0.35 and 1.76 for predicting no change", "least_change_taken_as_resolved": "0.95 eV"}, "conduction offset": {"bar": "missed, with a mean error in a change of 0.70 eV, against a bar of 0.35 and 1.42 for predicting no change", "least_change_taken_as_resolved": "0.95 eV"}}}, "known_limit": "Our DFT code often warns that a k-mesh, which is shifted off Γ, lacks the crystal's symmetry. For 107 bulk crystals with that warning, the HSE06 gaps were within 0.1 eV of VASP's. Its effect on the slabs is untested.", "warnings": ["Nothing tests how far the two crystals would react in time, or whether this interface could be grown. Other faces, endings or oxygen contents can give very different values."], "caution": "Some of these results are doubtful; see the notes after them.", "substrate": {"formula": "GeTe", "space_group": "R3m", "lattice_lengths_A": [4.177, 4.177, 10.751], "face": "(11-20)", "cells_in_the_ending": 1, "outer_planes_before_relaxing": "GeTe, GeTe at 2.1 Å", "on_the_relaxed_bare_face": "each element's outermost atom lies at a depth of 0.0 Å for Te and 0.2 Å for Ge", "hse06_gap_eV": 0.6, "r2scan_rvv10_gap_without_spin_orbit_coupling_eV": 0.55, "spin_orbit_coupling_included": true, "bare_ionisation_energy_eV": 4.68, "bare_electron_affinity_eV": 4.08}, "film": {"formula": "MgB4", "space_group": "Pnma", "lattice_lengths_A": [5.467, 4.377, 7.393], "face": "(101)", "cells_in_the_ending": 1, "outer_planes_before_relaxing": "MgB, Mg at 0.5 Å, B₃ at 1.0 Å, B₄ at 1.5 Å", "on_the_relaxed_bare_face": "each element's outermost atom lies at a depth of 0.0 Å for Mg and 0.2 Å for B", "note": "The lattice lengths are the unstrained crystal's, and the bare levels the strained film's.", "hse06_gap_eV": 0.66, "r2scan_rvv10_gap_without_spin_orbit_coupling_eV": 0.44, "spin_orbit_coupling_included": false, "bare_ionisation_energy_eV": 2.76, "bare_electron_affinity_eV": 2.11}, "fit": "2 cells of MgB₄(101) on 3 of GeTe(11-20), with [010] along [1-10-1], in 77.8 Å² and 266 atoms; the film is strained by +0.7% and −4.0% in the plane and +0.6% along its normal", "values": {"valence_offset_eV": 0.26, "conduction_offset_eV": 0.31, "work_of_separation_J_per_m2": 1.56, "shortest_distance_across_A": 2.1, "interface_dipole_eV": -1.66, "alignment": "staggered (type II), with the lower conduction edge in GeTe and the higher valence edge in MgB₄"}, "standard_errors": {"valence_offset_eV": 0.2, "conduction_offset_eV": 0.2, "interface_dipole_eV": 0.2}, "definitions": {"valence_offset_eV": "The film's valence edge less the substrate's.", "conduction_offset_eV": "The film's conduction edge less the substrate's.", "work_of_separation_J_per_m2": "The energy to part the interface into two relaxed slabs, with the film still strained.", "shortest_distance_across_A": "The shortest distance between an atom of the substrate and one of the film.", "interface_dipole_eV": "How far joining raises the film's levels against the substrate's, from where a common vacuum level puts them.", "standard_errors": "Rough allowances for tied endings, a field in a slab, charge in r²SCAN's bands or a semimetal's gap on the k-mesh. They aren't statistical, and leave out the method's own error."}, "search": ["the learned potential PET-MAD, with D3's dispersion, relaxed 32 placings, and has a work of separation of 1.71 J/m² for this one", "GeTe ends, before relaxing and in one cell of its face, in GeTe, GeTe at 2.1 Å", "MgB₄ ends, before relaxing and in one cell of its face, in MgB, Mg at 0.5 Å, B₃ at 1.0 Å, B₄ at 1.5 Å"], "other_endings": [], "bonding": "shortest distance across 2.10 Å (B–Ge, the film's atom first); contacts within 1.17 times their covalent radii and 0.7 Å of both atoms' shortest: B–Ge 3.9 per nm² at 2.10–2.12 Å, B–Te 1.3 per nm² at 2.35 Å, Mg–Ge 1.3 per nm² at 2.62 Å, Mg–Te 5.1 per nm² at 2.67–2.86 Å", "structure": {"cell_A": [[4.32, 0.0, 0.0], [0.843, 18.006, 0.0], [0.0, 0.0, 57.6]], "symbols": "Ge Te Ge Te Ge Te Ge Te Ge Te Ge Te Ge Te Ge Te Ge Te Ge Te Ge Te Ge Te Ge Te Ge Te Ge Te Ge Te Ge Te Ge Te Ge Te Ge Te Ge Te Ge Te Ge Te Ge Te Ge Te Ge Te Ge Te Ge Te Ge Te Ge Te Ge Te Ge Te Ge Te B Mg Mg B B B B B B B B B B B B B B Mg Mg B B Mg Mg B B B B B B B B B B B B B B Mg Mg B B Mg Mg B B B B B B B B B B B B B B Mg Mg B B Mg Mg B B B B B B B B B B B B B B Mg Mg B B Mg Mg B B B B B B B B B B B B B B Mg Mg B B Mg Mg B B B B B B B B B B B B B B Mg Mg B B Mg Mg B B B B B B B B B B B B B B Mg Mg B B Mg Mg B B B B B B B B B B B B B B Mg Mg B B Mg Mg B B B B B B B B B B B B B B Mg Mg B B Mg Mg B B B B B B B B B B B B B B Mg Mg B", "substrate_atoms": 66, "positions_from_the_learned_potential_A": [[4.3, 6.07, 6.93], [4.1, 2.76, 6.66], [2.08, 2.94, 8.54], [2.08, 5.78, 8.74], [4.51, 6.08, 11.01], [4.14, 2.79, 10.93], [2.28, 2.99, 12.99], [2.13, 5.79, 12.99], [4.58, 5.99, 15.08], [4.15, 2.79, 15.08], [2.28, 2.99, 17.17], [2.13, 5.79, 17.17], [4.58, 5.99, 19.26], [4.15, 2.79, 19.26], [2.28, 2.99, 21.35], [2.13, 5.79, 21.35], [4.58, 6.03, 23.61], [4.09, 2.8, 23.75], [2.02, 3.05, 25.62], [2.16, 5.93, 25.73], [0.91, 6.92, 28.07], [3.82, 2.18, 28.37], [4.58, 12.07, 6.93], [4.39, 8.76, 6.66], [2.36, 8.94, 8.54], [2.36, 11.78, 8.74], [4.79, 12.08, 11.01], [4.42, 8.8, 10.93], [2.56, 8.99, 12.99], [2.41, 11.8, 12.99], [4.86, 11.99, 15.08], [4.43, 8.8, 15.08], [2.56, 8.99, 17.17], [2.41, 11.8, 17.17], [4.86, 11.99, 19.26], [4.43, 8.8, 19.26], [2.56, 8.99, 21.35], [2.41, 11.8, 21.35], [4.71, 11.95, 23.45], [4.45, 8.81, 23.35], [2.43, 9.12, 25.3], [2.43, 11.81, 25.29], [0.84, 11.63, 28.75], [4.33, 9.32, 27.29], [4.02, 0.07, 6.93], [4.67, 14.76, 6.66], [2.64, 14.94, 8.54], [2.65, 17.79, 8.74], [4.23, 0.08, 11.01], [4.7, 14.8, 10.93], [2.84, 14.99, 12.99], [2.7, 17.8, 12.99], [5.14, 17.99, 15.08], [4.71, 14.8, 15.08], [2.84, 14.99, 17.17], [2.7, 17.8, 17.17], [5.14, 17.99, 19.26], [4.71, 14.8, 19.26], [2.84, 14.99, 21.35], [2.7, 17.8, 21.35], [0.85, 17.87, 23.69], [4.75, 14.78, 23.4], [2.85, 14.75, 25.5], [2.73, 17.66, 25.71], [1.08, 17.22, 27.93], [4.81, 14.06, 27.42], [4.13, 12.63, 50.87], [1.68, 6.04, 50.85], [3.88, 10.34, 50.94], [1.74, 9.29, 50.14], [2.78, 12.95, 50.09], [1.16, 12.97, 50.1], [3.85, 6.78, 49.92], [3.74, 5.07, 49.68], [2.56, 7.78, 49.62], [0.88, 7.78, 49.62], [3.07, 9.36, 48.93], [4.74, 9.38, 48.94], [1.92, 12.07, 48.75], [1.78, 10.37, 48.67], [3.29, 13.2, 48.34], [0.63, 13.19, 48.34], [3.88, 7.87, 48.38], [1.65, 6.4, 47.8], [4.0, 11.14, 47.48], [1.96, 13.14, 47.31], [3.87, 7.31, 46.72], [1.82, 9.27, 46.61], [3.77, 5.07, 46.19], [1.94, 12.5, 45.69], [2.54, 7.23, 45.67], [0.88, 7.23, 45.67], [4.04, 10.04, 45.37], [3.91, 8.35, 45.23], [2.73, 11.02, 45.11], [1.07, 11.01, 45.11], [3.26, 12.6, 44.49], [0.6, 12.61, 44.49], [1.67, 6.27, 44.38], [1.96, 13.59, 44.23], [3.03, 7.38, 43.94], [0.37, 7.38, 43.94], [4.06, 11.12, 43.92], [1.8, 9.55, 43.41], [3.75, 5.35, 43.0], [1.7, 7.29, 42.9], [4.03, 10.51, 42.29], [1.98, 12.46, 42.18], [3.92, 8.25, 41.77], [1.66, 6.68, 41.27], [2.69, 10.42, 41.25], [1.03, 10.41, 41.25], [4.18, 13.22, 40.95], [4.06, 11.54, 40.81], [2.46, 5.2, 40.69], [0.8, 5.19, 40.69], [2.99, 6.78, 40.07], [0.33, 6.79, 40.07], [1.82, 9.45, 39.96], [1.69, 7.77, 39.81], [3.18, 10.57, 39.52], [0.52, 10.56, 39.52], [3.79, 5.3, 39.5], [1.95, 12.74, 38.99], [3.9, 8.53, 38.58], [1.84, 10.48, 38.48], [4.18, 13.69, 37.87], [1.7, 6.64, 37.76], [4.07, 11.44, 37.35], [1.81, 9.87, 36.85], [2.84, 13.6, 36.83], [1.18, 13.6, 36.83], [3.91, 7.4, 36.53], [3.78, 5.72, 36.39], [2.61, 8.38, 36.27], [0.95, 8.37, 36.27], [3.14, 9.97, 35.65], [0.48, 9.97, 35.65], [1.96, 12.63, 35.54], [1.84, 10.95, 35.39], [3.33, 13.75, 35.1], [0.67, 13.75, 35.1], [3.94, 8.49, 35.08], [1.71, 6.93, 34.56], [4.06, 11.72, 34.1], [2.0, 13.65, 34.06], [3.95, 7.88, 33.46], [1.89, 9.84, 33.27], [3.85, 5.63, 32.89], [1.99, 13.04, 32.43], [2.62, 7.78, 32.42], [0.96, 7.79, 32.42], [4.12, 10.57, 31.98], [3.98, 8.87, 31.92], [2.8, 11.58, 31.76], [1.16, 11.54, 31.76], [3.32, 13.2, 31.23], [0.67, 13.2, 31.21], [1.76, 6.79, 31.2], [1.59, 5.12, 30.98], [3.14, 7.83, 30.68], [0.46, 7.85, 30.67], [4.15, 11.78, 30.62], [2.77, 10.03, 29.7], [3.44, 5.73, 29.57], [1.82, 7.81, 29.71], [3.71, 3.63, 50.87], [2.1, 15.04, 50.85], [3.46, 1.34, 50.94], [1.32, 0.28, 50.14], [2.36, 3.95, 50.09], [0.74, 3.97, 50.1], [4.27, 15.78, 49.92], [4.16, 14.07, 49.68], [2.98, 16.79, 49.62], [1.3, 16.78, 49.62], [2.65, 0.36, 48.93], [4.32, 0.38, 48.94], [1.5, 3.06, 48.75], [1.36, 1.37, 48.67], [2.87, 4.19, 48.34], [0.21, 4.19, 48.34], [4.3, 16.87, 48.38], [2.07, 15.4, 47.8], [3.58, 2.13, 47.48], [1.53, 4.13, 47.31], [4.29, 16.31, 46.72], [1.4, 0.27, 46.61], [4.19, 14.07, 46.19], [1.51, 3.5, 45.69], [2.96, 16.24, 45.67], [1.3, 16.23, 45.67], [3.61, 1.03, 45.37], [4.33, 17.36, 45.23], [2.31, 2.02, 45.11], [0.65, 2.01, 45.11], [2.84, 3.6, 44.49], [0.18, 3.61, 44.49], [2.09, 15.27, 44.38], [1.54, 4.58, 44.23], [3.45, 16.39, 43.94], [0.79, 16.38, 43.94], [3.64, 2.12, 43.92], [1.38, 0.55, 43.41], [4.17, 14.35, 43.0], [2.12, 16.3, 42.9], [3.6, 1.51, 42.29], [1.55, 3.45, 42.18], [4.34, 17.26, 41.77], [2.08, 15.69, 41.27], [2.27, 1.41, 41.25], [0.61, 1.41, 41.25], [3.76, 4.22, 40.95], [3.63, 2.53, 40.81], [2.88, 14.2, 40.69], [1.22, 14.19, 40.69], [3.41, 15.79, 40.07], [0.75, 15.79, 40.07], [1.39, 0.45, 39.96], [2.11, 16.77, 39.81], [2.76, 1.56, 39.52], [0.1, 1.56, 39.52], [4.21, 14.31, 39.5], [1.53, 3.73, 38.99], [4.32, 17.54, 38.58], [1.42, 1.47, 38.48], [3.75, 4.69, 37.87], [2.12, 15.64, 37.76], [3.65, 2.43, 37.35], [1.39, 0.86, 36.85], [2.42, 4.6, 36.83], [0.76, 4.59, 36.83], [4.33, 16.4, 36.53], [4.2, 14.72, 36.39], [3.03, 17.38, 36.27], [1.37, 17.38, 36.27], [2.72, 0.96, 35.65], [0.06, 0.97, 35.65], [1.54, 3.63, 35.54], [1.42, 1.95, 35.39], [2.91, 4.75, 35.1], [0.25, 4.74, 35.1], [4.36, 17.49, 35.08], [2.11, 15.93, 34.56], [3.63, 2.73, 34.11], [1.58, 4.65, 34.06], [4.31, 16.86, 33.46], [1.44, 0.82, 33.33], [4.24, 14.61, 32.94], [1.57, 4.02, 32.45], [2.98, 16.79, 32.42], [1.32, 16.78, 32.43], [3.68, 1.57, 32.06], [4.35, 17.9, 32.0], [2.38, 2.56, 31.81], [0.73, 2.53, 31.81], [2.9, 4.16, 31.24], [0.24, 4.18, 31.22], [2.1, 15.87, 31.11], [2.01, 14.17, 30.96], [3.47, 17.02, 30.68], [0.8, 16.99, 30.7], [3.74, 2.72, 30.67], [1.66, 1.25, 29.94], [4.01, 14.95, 29.81], [2.13, 17.05, 29.72]], "relaxed_positions_A": [[4.3, 6.07, 6.93], [4.1, 2.76, 6.66], [2.08, 2.94, 8.54], [2.08, 5.78, 8.74], [4.51, 6.08, 11.01], [4.14, 2.79, 10.93], [2.28, 2.99, 12.99], [2.13, 5.79, 12.99], [4.58, 5.99, 15.08], [4.15, 2.79, 15.08], [2.28, 2.99, 17.17], [2.13, 5.79, 17.17], [4.58, 5.99, 19.26], [4.15, 2.79, 19.26], [2.28, 2.99, 21.35], [2.13, 5.79, 21.35], [4.59, 6.03, 23.56], [4.06, 2.81, 23.72], [1.99, 3.13, 25.61], [2.17, 5.95, 25.69], [0.87, 6.94, 28.05], [3.78, 2.24, 28.39], [4.58, 12.07, 6.93], [4.39, 8.76, 6.66], [2.36, 8.94, 8.54], [2.36, 11.78, 8.74], [4.79, 12.08, 11.01], [4.42, 8.8, 10.93], [2.56, 8.99, 12.99], [2.41, 11.8, 12.99], [4.86, 11.99, 15.08], [4.43, 8.8, 15.08], [2.56, 8.99, 17.17], [2.41, 11.8, 17.17], [4.86, 11.99, 19.26], [4.43, 8.8, 19.26], [2.56, 8.99, 21.35], [2.41, 11.8, 21.35], [4.76, 11.96, 23.46], [4.5, 8.81, 23.3], [2.58, 9.11, 25.29], [2.45, 11.82, 25.32], [1.11, 12.01, 29.1], [4.47, 9.33, 27.22], [4.02, 0.07, 6.93], [4.67, 14.76, 6.66], [2.64, 14.94, 8.54], [2.65, 17.79, 8.74], [4.23, 0.08, 11.01], [4.7, 14.8, 10.93], [2.84, 14.99, 12.99], [2.7, 17.8, 12.99], [5.14, 17.99, 15.08], [4.71, 14.8, 15.08], [2.84, 14.99, 17.17], [2.7, 17.8, 17.17], [5.14, 17.99, 19.26], [4.71, 14.8, 19.26], [2.84, 14.99, 21.35], [2.7, 17.8, 21.35], [0.83, 17.89, 23.65], [4.76, 14.79, 23.39], [2.83, 14.82, 25.41], [2.76, 17.66, 25.64], [1.09, 17.12, 27.87], [4.77, 14.18, 27.38], [4.11, 12.61, 50.86], [1.65, 6.02, 50.84], [3.86, 10.33, 50.93], [1.71, 9.27, 50.14], [2.76, 12.94, 50.09], [1.14, 12.95, 50.1], [3.82, 6.76, 49.92], [3.71, 5.05, 49.68], [2.53, 7.77, 49.62], [0.86, 7.76, 49.62], [3.05, 9.34, 48.92], [4.71, 9.36, 48.93], [1.89, 12.05, 48.74], [1.75, 10.35, 48.67], [3.26, 13.18, 48.34], [0.6, 13.18, 48.34], [3.86, 7.86, 48.38], [1.62, 6.38, 47.79], [3.97, 11.12, 47.47], [1.93, 13.12, 47.3], [3.85, 7.29, 46.72], [1.8, 9.26, 46.61], [3.75, 5.05, 46.19], [1.91, 12.49, 45.68], [2.52, 7.22, 45.67], [0.86, 7.22, 45.67], [4.01, 10.02, 45.37], [3.88, 8.34, 45.22], [2.7, 11.0, 45.11], [1.05, 11.0, 45.11], [3.24, 12.59, 44.49], [0.58, 12.6, 44.48], [1.64, 6.25, 44.38], [1.93, 13.57, 44.23], [3.0, 7.37, 43.94], [0.34, 7.37, 43.94], [4.03, 11.11, 43.92], [1.78, 9.54, 43.4], [3.72, 5.33, 43.0], [1.67, 7.28, 42.9], [4.0, 10.49, 42.29], [1.95, 12.44, 42.17], [3.89, 8.24, 41.77], [1.64, 6.67, 41.26], [2.67, 10.4, 41.24], [1.0, 10.4, 41.25], [4.16, 13.21, 40.95], [4.03, 11.52, 40.8], [2.43, 5.18, 40.69], [0.77, 5.18, 40.69], [2.97, 6.77, 40.07], [0.3, 6.78, 40.06], [1.79, 9.43, 39.96], [1.66, 7.75, 39.81], [3.15, 10.55, 39.52], [0.49, 10.55, 39.52], [3.76, 5.29, 39.49], [1.93, 12.72, 38.98], [3.87, 8.52, 38.58], [1.82, 10.46, 38.47], [4.15, 13.68, 37.86], [1.68, 6.62, 37.75], [4.04, 11.42, 37.35], [1.79, 9.85, 36.84], [2.81, 13.58, 36.82], [1.15, 13.58, 36.83], [3.89, 7.39, 36.53], [3.76, 5.7, 36.38], [2.58, 8.37, 36.27], [0.92, 8.36, 36.27], [3.11, 9.95, 35.65], [0.45, 9.96, 35.64], [1.94, 12.62, 35.53], [1.81, 10.93, 35.38], [3.3, 13.73, 35.1], [0.64, 13.73, 35.1], [3.91, 8.47, 35.07], [1.68, 6.94, 34.54], [4.02, 11.71, 34.13], [1.97, 13.68, 34.06], [3.92, 7.85, 33.47], [1.88, 9.82, 33.22], [3.85, 5.64, 32.85], [1.96, 13.07, 32.44], [2.6, 7.77, 32.43], [0.93, 7.79, 32.43], [4.07, 10.56, 32.04], [3.96, 8.86, 31.95], [2.76, 11.58, 31.82], [1.12, 11.55, 31.84], [3.28, 13.18, 31.28], [0.62, 13.19, 31.26], [1.73, 6.79, 31.2], [1.56, 5.12, 30.97], [3.11, 7.8, 30.71], [0.42, 7.83, 30.7], [4.11, 11.74, 30.71], [3.0, 9.94, 29.6], [3.49, 5.69, 29.6], [1.78, 7.86, 29.73], [3.69, 3.61, 50.86], [2.07, 15.02, 50.84], [3.43, 1.32, 50.93], [1.29, 0.27, 50.14], [2.33, 3.93, 50.09], [0.72, 3.95, 50.1], [4.25, 15.77, 49.92], [4.14, 14.05, 49.68], [2.95, 16.77, 49.62], [1.28, 16.77, 49.62], [2.63, 0.34, 48.92], [4.29, 0.36, 48.93], [1.47, 3.05, 48.74], [1.33, 1.35, 48.67], [2.84, 4.18, 48.34], [0.18, 4.18, 48.34], [4.28, 16.86, 48.38], [2.05, 15.39, 47.79], [3.55, 2.12, 47.47], [1.51, 4.12, 47.3], [4.27, 16.3, 46.72], [1.37, 0.25, 46.61], [4.17, 14.06, 46.19], [1.49, 3.48, 45.68], [2.94, 16.22, 45.67], [1.28, 16.22, 45.67], [3.59, 1.02, 45.37], [4.3, 17.34, 45.22], [2.28, 2.0, 45.11], [0.63, 1.99, 45.11], [2.82, 3.59, 44.49], [0.16, 3.59, 44.48], [2.06, 15.25, 44.38], [1.51, 4.57, 44.23], [3.43, 16.37, 43.94], [0.77, 16.37, 43.94], [3.61, 2.1, 43.92], [1.36, 0.53, 43.4], [4.14, 14.34, 43.0], [2.09, 16.28, 42.9], [3.58, 1.49, 42.29], [1.53, 3.44, 42.17], [4.32, 17.24, 41.77], [2.06, 15.67, 41.26], [2.24, 1.4, 41.24], [0.58, 1.4, 41.25], [3.74, 4.2, 40.95], [3.61, 2.52, 40.8], [2.85, 14.19, 40.69], [1.2, 14.18, 40.69], [3.39, 15.77, 40.07], [0.73, 15.78, 40.06], [1.37, 0.43, 39.96], [2.08, 16.75, 39.81], [2.73, 1.55, 39.52], [0.07, 1.55, 39.52], [4.18, 14.29, 39.49], [1.5, 3.72, 38.98], [4.29, 17.52, 38.58], [1.4, 1.46, 38.47], [3.73, 4.67, 37.86], [2.1, 15.62, 37.75], [3.62, 2.42, 37.35], [1.36, 0.85, 36.84], [2.39, 4.58, 36.82], [0.73, 4.58, 36.83], [4.31, 16.39, 36.53], [4.18, 14.7, 36.38], [3.0, 17.37, 36.27], [1.34, 17.36, 36.27], [2.69, 0.95, 35.65], [0.03, 0.96, 35.64], [1.52, 3.61, 35.53], [1.39, 1.93, 35.38], [2.88, 4.73, 35.1], [0.22, 4.73, 35.1], [4.33, 17.47, 35.07], [2.07, 15.95, 34.54], [3.59, 2.73, 34.11], [1.55, 4.65, 34.06], [4.28, 16.84, 33.47], [1.43, 0.82, 33.26], [4.22, 14.6, 32.94], [1.53, 4.03, 32.43], [2.94, 16.79, 32.42], [1.27, 16.78, 32.42], [3.64, 1.56, 32.08], [4.31, 17.88, 32.0], [2.34, 2.56, 31.81], [0.69, 2.53, 31.8], [2.87, 4.15, 31.26], [0.21, 4.17, 31.24], [2.05, 15.85, 31.12], [1.98, 14.14, 30.94], [3.42, 16.98, 30.7], [0.75, 16.94, 30.71], [3.69, 2.71, 30.69], [1.63, 1.23, 29.89], [3.9, 14.93, 29.79], [2.08, 17.02, 29.72]], "largest_force_eV_per_A": 0.047}, "notes_on_the_results": {"warnings": ["Alone, the slab of MgB₄ has states deep in its gap, as a face that isn't fully reconstructed does. Its bare levels, the dipole and the work may therefore be far from a real surface's, and so may the line-up where the crystals hardly bond.", "In r²SCAN's narrower gaps the two crystals' bands overlap, so charge that passes between them may make the offsets too small.", "The joined cell has rearranged, moving an atom of Ge in GeTe by 1.6 Å and an atom of Mg in MgB₄ by 1.3 Å, and another search could end elsewhere.", "The comparison with measurements had no search of the whole zone, and took every spin–orbit shift from r²SCAN, so it doesn't test how the edges of GeTe are found here."]}, "run_times": ["structure search with the learned potential PET-MAD and D3 (266 atoms): 845 s on 16 vCPUs (AMD EPYC).", "r²SCAN+rVV10 potentials and edges of a bulk crystal in our DFT code, 2 runs (2 to 20 atoms): 4 to 11 s each on 16 vCPUs (AMD EPYC).", "HSE06 band edges of a bulk crystal in our DFT code, 2 runs (2 to 20 atoms): 6 to 11 s each on 16 vCPUs (AMD EPYC).", "r²SCAN+rVV10 relaxation of a slab in our DFT code, 3 runs (66 to 266 atoms): 106 to 3,264 s each on 16 vCPUs (AMD EPYC, Intel Xeon).", "r²SCAN+rVV10 single point of a slab in our DFT code, 3 runs (66 to 266 atoms): 88 to 456 s each on 16 vCPUs (AMD EPYC, Intel Xeon).", "HSE06 band edges of GeTe, at listed points and over the zone, in our DFT code (2 atoms): 11 s on 16 vCPUs (AMD EPYC).", "HSE06 band edges of GeTe over the zone, without and with spin–orbit coupling, each started from r²SCAN, in our DFT code (2 atoms): 110 s on 16 vCPUs (Intel Xeon).", "HSE06 band edges of MgB₄, at listed points and over the zone, in our DFT code (20 atoms): 13 s on 16 vCPUs (AMD EPYC)."]}